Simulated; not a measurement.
{"property": "migration barrier, by several methods", "host": "ZnO", "host_structure": "wurtzite", "defect": "vacancy of Zn", "charge": -2, "unpaired_electrons": 0, "definition": "One hop of an atom of Zn into the fully charged vacancy, over the shortest distance between two sites of that element (in r²SCAN's perfect crystal, 3.21 Å), counted from the lower of its two ends. It had one elastic band, and no other path or form was sought, so it needn't be the barrier to long-range diffusion. That charge needn't be the stable one. This hop runs at 36° to the c axis, which lies along z.", "in_every_method": "The structures are r²SCAN's, in fixed supercells on the host's r²SCAN lattice, and the other methods' values are at those. A method shares the doubts of those that it builds on. There is no zero-point, thermal or spin–orbit term, and the two functionals have no added dispersion term. The supercells have no spin polarisation. A charged cell has a uniform background, and no correction, which would nearly cancel in a barrier.", "check_against_measurements": "The measured barriers were in cubic halides, LiH, MgO and SrTiO₃, and all but one were under 1 eV, so they say little of other oxides, nitrides or higher charges, whose errors may be several times as large.", "methods": [{"method": "r²SCAN", "program": "dft", "how": "Plane-wave PAW DFT at 520 eV, in 300 sites. The structures were relaxed with one mean-value k-point, and the value is from single points with 2×2×2 k-points.", "known_error": "It missed 18 measured barriers of vacancies in simple salts and oxides by 0.10 eV on average (at worst 0.34 too low).", "barrier_eV": 0.97, "energies_of_the_band's_images_as_relaxed_eV": [0.0, 0.31, 0.97, 0.66, 0.44, 0.17, 0.0]}, {"method": "HSE06", "program": "dft", "how": "r²SCAN's value, plus the change from r²SCAN to HSE06 in self-consistent single points, in 96 sites at 520 eV with 2×2×2 k-points.", "known_error": "It missed 18 measured barriers of vacancies in simple salts and oxides by 0.12 eV on average (at worst 0.38 too low).", "barrier_eV": 1.04}, {"method": "RPA+ on r²SCAN's orbitals", "program": "dft", "how": "r²SCAN's value, plus the change from r²SCAN to exact exchange with random-phase correlation and a local short-range correction, evaluated once on r²SCAN's orbitals. That is for the whole cell of 96 sites at 500 eV, without the cores' correlation, at the one k-point (½, ½, 0).", "known_error": "It missed 18 measured barriers of vacancies in simple salts and oxides by 0.09 eV on average (at worst 0.33 too low). Another k-point moved its change by up to 0.24 eV in a test with a small gap, and by 0.03 or less in four others.", "barrier_eV": 1.07, "each_run_with_its_scf": ["27.8 minutes on 32 vCPUs, with 26 GiB", "31.9 minutes on 32 vCPUs, with 26 GiB"]}, {"method": "RPA+ on HSE06's orbitals", "program": "dft", "how": "HSE06's value, plus the change from HSE06 to exact exchange with random-phase correlation and a local short-range correction, evaluated once on HSE06's orbitals. That is for the whole cell of 96 sites at 500 eV, without the cores' correlation, at the one k-point (½, ½, 0).", "known_error": "It missed 18 measured barriers of vacancies in simple salts and oxides by 0.09 eV on average (at worst 0.34 too low). Other k-points moved its change by up to 0.05 eV in five hops in Si and Ge.", "barrier_eV": 1.09, "each_run_with_its_scf": ["38.0 minutes on 32 vCPUs, with 34 GiB", "36.8 minutes on 32 vCPUs, with 34 GiB"]}, {"method": "CCSD(T) embedded in RPA+", "program": "dft", "how": "The value in RPA+ on HSE06's orbitals, plus the change when coupled cluster with singles, doubles and perturbative triples replaces it for 58 electrons on and around 1 Zn and 6 O, in the same cell and at the same k-point. It keeps about 8 to 11 virtual natural orbitals for each occupied one, with an MP2 correction for more. The rest of the crystal stays in RPA+.", "known_error": "It missed 18 measured barriers of vacancies in simple salts and oxides by 0.09 eV on average (at worst 0.34 too low). A larger region or more virtual orbitals moved it by up to 0.03 eV in five simple closed-shell hops.", "barrier_eV": 1.13, "each_run_with_its_scf_and_rpa": ["85.9 minutes on 32 vCPUs, with 39 GiB", "81.2 minutes on 32 vCPUs, with 42 GiB"]}], "warnings_in_those_runs": {"correlation_precision": "With these settings, the correlated method runs partly below double precision."}, "structures": {"about": "r²SCAN's places in the smaller cell, in Å, of the atoms near the change, at the minimum and then at the saddle, where like atoms are paired by nearness. A star marks CCSD(T)'s region.", "unit_cell_ang": [[3.235, 0.0, 0.0], [-1.618, 2.802, 0.0], [0.0, 0.0, 5.211]], "supercell_ang": [[0.0, 0.0, 10.422], [0.0, 11.207, 0.0], [-9.705, -5.603, 0.0]], "atoms": ["Zn* 0.00 0.00 0.00 → 0.01 0.95 0.85", "O* 0.00 -0.24 1.88 → 0.00 -0.23 2.19", "O* 0.00 1.81 -0.76 → 0.00 2.00 -0.68", "O* -1.63 -0.98 -0.66 → -1.68 -0.95 -0.62", "O* 1.63 -0.98 -0.66 → 1.68 -0.94 -0.62", "O* 1.78 2.84 1.87 → 1.66 2.68 1.80", "O* -1.78 2.84 1.87 → -1.66 2.69 1.81", "Zn 1.57 2.72 0.00 → 1.72 2.87 -0.12", "Zn -1.57 2.72 0.00 → -1.72 2.86 -0.12", "Zn 1.60 -0.95 2.57 → 1.67 -1.04 2.60", "Zn -1.60 -0.95 2.57 → -1.67 -1.04 2.60", "Zn -3.24 -0.05 -0.01 → -3.23 -0.03 -0.01", "Zn 3.24 -0.05 -0.01 → 3.23 -0.03 -0.01", "Zn -1.62 -0.99 -2.63 → -1.58 -0.95 -2.54", "Zn 1.61 -0.99 -2.63 → 1.58 -0.95 -2.54", "Zn 1.62 -2.83 0.01 → 1.59 -2.75 0.00", "Zn -1.62 -2.83 0.01 → -1.59 -2.75 0.00", "O 0.00 -0.10 -3.27 → 0.00 -0.08 -3.28"]}, "run_times": ["r²SCAN relaxation of the crystal, in the DFT code (4 atoms): 12 s on 16 vCPUs (AMD EPYC).", "r²SCAN relaxation, in the DFT code, 4 runs (95 to 299 atoms): 19 to 196 s each on 16 vCPUs (AMD EPYC).", "r²SCAN elastic band, in the DFT code, 2 runs (95 to 299 atoms): 53 to 510 s each on 32 vCPUs (AMD EPYC).", "r²SCAN single point, in the DFT code, 4 runs (95 to 299 atoms): 23 to 404 s each on 16 vCPUs (AMD EPYC, Intel Xeon).", "HSE06 single point, in the DFT code, 2 runs (95 atoms): 117 to 126 s each on 16 vCPUs (AMD EPYC).", "RPA+ single point on r²SCAN's orbitals, in the DFT code, 2 runs (95 atoms): 1,669 to 1,917 s each on 32 vCPUs (AMD EPYC).", "RPA+ single point on HSE06's orbitals, in the DFT code, 2 runs (95 atoms): 2,207 to 2,278 s each on 32 vCPUs (AMD EPYC).", "CCSD(T) within RPA+ single point on HSE06's orbitals, in the DFT code, 2 runs (95 atoms): 4,876 to 5,158 s each on 32 vCPUs (AMD EPYC)."]}